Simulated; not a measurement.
{"series": "Wet etching by water, helped by H₂SO₄, with 3 further water molecules: Si(OH)₃ bound to N", "what_changes": "the group that leaves", "about": "These values are gathered from the members' own records, and the series may have further members that aren't given here. A pair of members is compared in the methods that have both. The methods disagree on it if two put it in opposite orders, each by more than any stated margin, and it's otherwise too close to tell if one is within that margin. Signs are counted likewise. A percentage is null where the mean size is within the margin. Agreement between methods doesn't show that they're right.", "quantities": [{"quantity": "the free-energy barrier at 25 °C, in kJ/mol, as the largest rise from the separate reactants, their complex or an intermediate", "methods_and_checks": ["Each cluster is a free molecule, whose name gives the bond that breaks after a dash, or as atoms 1 and 2 of its SMILES, and one step's rate isn't a film's etch rate. The functionals' values are def2-TZVPD single points by PySCF 2.15.1, in SMD water unless another continuum is named, on B3LYP-D4's structures, which a learned potential proposed, and with B3LYP-D4's vibrations. Any CCSD(T) is Psi4 1.11's DLPNO, with MP2's correction to the basis limit and ωB97M-V's solvation. The separate reactants are the cluster alone, and the etchant with its waters, each at 1 mol/L but for water, which is pure. Every method's barrier is along the path whose top is the lowest found by ωB97M-V, though it may start from a minimum beside that path, and every method's highest free energy is on that same path, which needn't be the lowest by the other methods. These calculations missed their check against measurements. ωB97M-V's barriers are 13 kJ/mol (17%) off on average for molecules in water, and order 49 of 53 clearly different pairs rightly, but its differences are about as far off as the measured ones are large. Against films' etch rates it's 27 kJ/mol (30%) off for Si, Ge and their compounds, and 44 (54%) too low for metals' oxides. It orders only 24 of 35 clear pairs of films rightly, and wrongly makes nitride faster than silica in dilute HF, and Ge slower than Si in H₂O₂.", "Water's own path also runs in such a bath, so a barrier above water's doesn't mean that this etchant slows the step.", "The etchant's parts start together, and the cost of bringing them together from a dilute bath is left out."], "members": [{"member": "Si(OH)₃–NH₂", "note": "Associative. Its zero leaves out the coming together of HSO₄⁻ and H₃O⁺ from a dilute bath, whose free energy is +13 kJ/mol by ωB97M-V at 1 mol/L, from three waters round each. Its record lists a doubt.", "ωB97M-V": 31.1, "PBE0-D3(BJ)": 31.8, "r²SCAN-D4": 32.2, "LC-ωPBE-D3(BJ)": 34.0, "ωB97M-V in C-PCM": 26.3}, {"member": "Si(OH)₃–NHSiH₃", "note": "Associative. Its zero leaves out the coming together of HSO₄⁻ and H₃O⁺ from a dilute bath, whose free energy is +13 kJ/mol by ωB97M-V at 1 mol/L, from three waters round each.", "ωB97M-V": 28.2, "PBE0-D3(BJ)": 27.2, "r²SCAN-D4": 20.5, "LC-ωPBE-D3(BJ)": 28.3, "ωB97M-V in C-PCM": 26.7}, {"member": "Si(OH)₃–N(SiH₃)₂", "note": "Associative. Its zero leaves out the coming together of HSO₄⁻ and H₃O⁺ from a dilute bath, whose free energy is +13 kJ/mol by ωB97M-V at 1 mol/L, from three waters round each.", "ωB97M-V": 48.3, "PBE0-D3(BJ)": 55.4, "r²SCAN-D4": 51.4, "LC-ωPBE-D3(BJ)": 51.7}]}, {"quantity": "the path's highest free energy above the separate reactants at 25 °C, in kJ/mol", "methods_and_checks": ["Each cluster is a free molecule, whose name gives the bond that breaks after a dash, or as atoms 1 and 2 of its SMILES, and one step's rate isn't a film's etch rate. The functionals' values are def2-TZVPD single points by PySCF 2.15.1, in SMD water unless another continuum is named, on B3LYP-D4's structures, which a learned potential proposed, and with B3LYP-D4's vibrations. Any CCSD(T) is Psi4 1.11's DLPNO, with MP2's correction to the basis limit and ωB97M-V's solvation. The separate reactants are the cluster alone, and the etchant with its waters, each at 1 mol/L but for water, which is pure. Every method's barrier is along the path whose top is the lowest found by ωB97M-V, though it may start from a minimum beside that path, and every method's highest free energy is on that same path, which needn't be the lowest by the other methods. These calculations missed their check against measurements. ωB97M-V's barriers are 13 kJ/mol (17%) off on average for molecules in water, and order 49 of 53 clearly different pairs rightly, but its differences are about as far off as the measured ones are large. Against films' etch rates it's 27 kJ/mol (30%) off for Si, Ge and their compounds, and 44 (54%) too low for metals' oxides. It orders only 24 of 35 clear pairs of films rightly, and wrongly makes nitride faster than silica in dilute HF, and Ge slower than Si in H₂O₂.", "Water's own path also runs in such a bath, so a barrier above water's doesn't mean that this etchant slows the step.", "The etchant's parts start together, and the cost of bringing them together from a dilute bath is left out."], "members": [{"member": "Si(OH)₃–NH₂", "ωB97M-V": -3.9, "PBE0-D3(BJ)": -4.8, "r²SCAN-D4": -10.8, "LC-ωPBE-D3(BJ)": -1.7, "ωB97M-V in C-PCM": -13.4}, {"member": "Si(OH)₃–NHSiH₃", "ωB97M-V": 28.2, "PBE0-D3(BJ)": 27.2, "r²SCAN-D4": 20.5, "LC-ωPBE-D3(BJ)": 28.3, "ωB97M-V in C-PCM": 22.2}, {"member": "Si(OH)₃–N(SiH₃)₂", "ωB97M-V": 48.3, "PBE0-D3(BJ)": 55.4, "r²SCAN-D4": 51.4, "LC-ωPBE-D3(BJ)": 51.7}]}]}